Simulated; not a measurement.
{"formula": "Nb3Sb2S6", "space_group": "P6_3/mcm", "property": "Bader charges", "method": {"name": "r²SCAN, with Bader's analysis of the density", "program": "our DFT code", "known_error": "In our tests on over 100 crystals, our DFT code's and VASP's mean charges of an element differed by 0.01 e in the median, and by about 0.3 e at most, in perchlorates, where our DFT code's match a calculation with all the electrons."}, "notes": ["A Bader charge is not an oxidation state: in a salt it's usually smaller, and in an alloy it also counts how the atoms share the space.", "Our own script averages the atoms' charges, and gives any maximum of the density on a bond between two like atoms of a non-metal or metalloid to those atoms.", "Electrons between the atoms, as in an electride, count as an atom's unless the density has a maximum there.", "The values leave out spin–orbit coupling."], "values": {"mean_charges_e": {"Nb": 1.59, "Sb": 0.5, "S": -0.96}, "mean_basin_volumes_Å3": {"Nb": 12.9, "Sb": 34.6, "S": 22.8}}, "structure": {"cell": {"a": 5.748, "c": 17.086}, "sites": [["Nb", "6g", 0.3263, 0, 0.25], ["Sb", "4d", "1/3", "2/3", 0], ["S", "4e", 0, 0, 0.1566], ["S", "8h", "1/3", "2/3", 0.1598]], "relaxed_in": "r²SCAN", "starting_structure": "a guess, made by putting other elements into another crystal's structure, and relaxing or resizing it with learned potentials"}, "ground_state": {"method": "r²SCAN", "program": "our DFT code", "energy_above_hull_meV_per_atom": 20, "magnetic_order": "none"}, "run_times": {"this_property": ["Our DFT code, r²SCAN single point with Bader charges (22 atoms, 243 k-points): 12 s on 16 vCPUs (AMD EPYC)."]}}